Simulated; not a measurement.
{"series": "Interstitials at the coherent twin boundary on (1 1 1) in diamond-cubic Si", "what_changes": "the guest", "about": "These values are gathered from the members' own records, and the series may have further members that aren't given here. A pair of members is compared in the methods that have both. The methods disagree on it if two put it in opposite orders, each by more than any stated margin, and it's otherwise too close to tell if one is within that margin. Signs are counted likewise. A percentage is null where the mean size is within the margin. Agreement between methods doesn't show that they're right.", "quantities": [{"quantity": "the segregation energy on the lowest site found in the fault's own layers, in eV", "methods_and_checks": ["Each energy is against a site far from the fault, and is negative where the fault binds the guest. r²SCAN relaxed a member in VASP 6.6.1, with plane waves and PAW, and any other functional is a single point on that structure, scaled to its own volume but for HSE06, which had one k-point and adds r²SCAN's change from that to its mesh. No segregation energy has been checked against a measurement. Any checks and tests that are quoted were made in another program, our DFT code, on like cells. On 33 cases in semiconductors, the two programs' segregation energies differed on average by 0.005 eV (2%) in r²SCAN and 0.004 (2%) in HSE06, and at most by 0.04 of 1.5 eV."], "members": [{"member": "interstitial H, at a charge of +1", "r2SCAN": -0.057, "HSE06": -0.051, "PBEsol": -0.054}, {"member": "interstitial He, neutral", "r2SCAN": -0.347, "HSE06": -0.329, "PBEsol": -0.3}, {"member": "interstitial Li, at a charge of +1", "r2SCAN": -0.133, "HSE06": -0.118, "PBEsol": -0.14}, {"member": "interstitial O, neutral", "r2SCAN": -0.016, "HSE06": -0.017, "PBEsol": 0.012}, {"member": "interstitial Na, at a charge of +1", "r2SCAN": -0.722, "HSE06": -0.702, "PBEsol": -0.693}, {"member": "interstitial Ar, neutral", "r2SCAN": -1.736, "HSE06": -1.693, "PBEsol": -1.593}, {"member": "interstitial K, at a charge of +1", "r2SCAN": -1.605, "HSE06": -1.563, "PBEsol": -1.479}, {"member": "interstitial Ni, neutral", "r2SCAN": -0.347, "HSE06": -0.271, "PBEsol": -0.381}, {"member": "interstitial Cu, at a charge of +1", "r2SCAN": -0.026, "HSE06": -0.023, "PBEsol": -0.029}, {"member": "interstitial Pd, neutral", "r2SCAN": -0.073, "HSE06": -0.059, "PBEsol": 0.009}, {"member": "interstitial Ag, at a charge of +1", "r2SCAN": -0.217, "HSE06": -0.241, "PBEsol": -0.187}, {"member": "interstitial Pt, neutral", "r2SCAN": -0.22, "HSE06": -0.192, "PBEsol": -0.195}, {"member": "interstitial Au, at a charge of +1", "r2SCAN": -0.147, "HSE06": -0.119, "PBEsol": -0.129}], "agreement": {"margin": 0.01, "all methods": {"on_each_member's_sign": {"agree": 11, "disagree": 1, "too_close_to_tell": 1}, "on_each_pair's_order": {"agree": 71, "disagree": 4, "too_close_to_tell": 3}}, "HSE06 against r2SCAN": {"on_each_member's_sign": {"agree": 13, "disagree": 0}, "on_each_pair's_order": {"agree": 73, "disagree": 0, "too_close_to_tell": 5}, "mean_difference": 0.0206, "mean_absolute_difference_as_percent_of_the_mean_size": 5.6, "mean_absolute_difference_in_changes_between_members_as_percent_of_their_mean_size": 4.8}, "PBEsol against r2SCAN": {"on_each_member's_sign": {"agree": 11, "disagree": 1, "too_close_to_tell": 1}, "on_each_pair's_order": {"agree": 71, "disagree": 3, "too_close_to_tell": 4}, "mean_difference": 0.0375, "mean_absolute_difference_as_percent_of_the_mean_size": 10.2, "mean_absolute_difference_in_changes_between_members_as_percent_of_their_mean_size": 10.0}}}]}